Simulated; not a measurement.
{"material": "Fm-3m Mg₂Ge(110) on P2₁3 RuSi(110)", "family": "junctions of semiconductors and insulators", "design": {"substrate": "RuSi", "film": "Mg2Ge", "fit": 1}, "method": "One abrupt interface between two stoichiometric slabs in vacuum, at 0 K, with the film strained to the substrate. Indices are on the axes of each space group's standard setting. Each crystal was relaxed beforehand in r²SCAN+rVV10 in VASP. The learned potential PET-MAD ranked its faces and endings, and with D3 chose the arrangement, and but for magnetic metals and some other magnets set the film's thinning and inner displacements and each slab's far face, which DFT holds as they are. r²SCAN+rVV10 in our DFT code (PAW, 480 eV, dipole correction) relaxed up to 6 Å on each side of the interface, and the same atoms of each slab alone, for up to three pairs of endings. The values are those of the pair with the highest work of separation less the cost of its two cuts, which is the potential's less what the bare slabs gain in DFT. Band edges are those of the unstrained bulk crystals in HSE06, plus any spin–orbit shift from r²SCAN in VASP, lined up by the atoms' potentials in each slab's middle, and followed to the interface along any field there.", "check_against_measurements": {"summary": "The valence offsets were compared with published measurements on 103 pairs, whatever face was measured, and the conduction offsets on 40, many of them derived from measured gaps. They were 0.91 and 0.93 eV off (root mean square). Half of the valence offsets were within 0.38 eV, but 19 missed by over 1 eV, and the worst by 3.9 eV. Sorted afterwards, those with a face that is said to be made neutral by a partly filled plane, or with a warning of a field, did no better than predicting no change, and those with a gap of over 6 eV were about 1.2 eV off. The work and the dipole are unchecked. About a fifth of the library was added after this comparison: most of its magnets, ordered alloys and semimetals, every crystal of over 24 atoms, and those with Pr, Nd or a noble gas.", "properties": {"valence offset": {"bar": "missed, with a mean error in a change of 0.92 eV, against a bar of 0.35 and 1.76 for predicting no change", "least_change_taken_as_resolved": "0.95 eV"}, "conduction offset": {"bar": "missed, with a mean error in a change of 0.70 eV, against a bar of 0.35 and 1.42 for predicting no change", "least_change_taken_as_resolved": "0.95 eV"}}}, "known_limit": "Our DFT code often warns that a k-mesh, which is shifted off Γ, lacks the crystal's symmetry. For 107 bulk crystals with that warning, the HSE06 gaps were within 0.1 eV of VASP's. Its effect on the slabs is untested.", "warnings": ["Nothing tests how far the two crystals would react in time, or whether this interface could be grown. Other faces, endings or oxygen contents can give very different values."], "caution": "Some of these results are doubtful; see the notes after them.", "substrate": {"formula": "RuSi", "space_group": "P2_13", "lattice_lengths_A": [4.701, 4.701, 4.701], "face": "(110)", "cells_in_the_ending": 1, "outer_planes_before_relaxing": "Si, RuSi at 0.6 Å, Ru₂ at 1.4 Å, RuSi at 2.2 Å", "on_the_relaxed_bare_face": "each element's outermost atom lies at a depth of 0.0 Å for Si and 0.5 Å for Ru", "hse06_gap_eV": 0.7, "r2scan_rvv10_gap_without_spin_orbit_coupling_eV": 0.3, "spin_orbit_coupling_included": true, "bare_ionisation_energy_eV": 5.49, "bare_electron_affinity_eV": 4.8}, "film": {"formula": "Mg2Ge", "space_group": "Fm-3m", "lattice_lengths_A": [6.343, 6.343, 6.343], "face": "(110)", "cells_in_the_ending": 1, "outer_planes_before_relaxing": "Mg₂Ge, Mg₂Ge at 2.2 Å", "on_the_relaxed_bare_face": "each element's outermost atom lies at a depth of 0.0 Å for Ge and 0.1 Å for Mg", "note": "The lattice lengths are the unstrained crystal's, and the bare levels the strained film's.", "hse06_gap_eV": 0.42, "r2scan_rvv10_gap_without_spin_orbit_coupling_eV": 0.39, "spin_orbit_coupling_included": true, "bare_ionisation_energy_eV": 4.32, "bare_electron_affinity_eV": 3.89}, "fit": "1 cell of Mg₂Ge(110) on 1 of RuSi(110), with [1-10] along [001], in 31.3 Å² and 86 atoms; the film is strained by +4.8% and +4.8% in the plane and −2.2% along its normal", "values": {"valence_offset_eV": -0.37, "conduction_offset_eV": -0.65, "work_of_separation_J_per_m2": 2.54, "shortest_distance_across_A": 2.51, "interface_dipole_eV": -1.55, "alignment": "staggered (type II), with the lower conduction edge in Mg₂Ge and the higher valence edge in RuSi"}, "standard_errors": {"valence_offset_eV": 0.2, "conduction_offset_eV": 0.2, "interface_dipole_eV": 0.2}, "definitions": {"valence_offset_eV": "The film's valence edge less the substrate's.", "conduction_offset_eV": "The film's conduction edge less the substrate's.", "work_of_separation_J_per_m2": "The energy to part the interface into two relaxed slabs, with the film still strained.", "shortest_distance_across_A": "The shortest distance between an atom of the substrate and one of the film.", "interface_dipole_eV": "How far joining raises the film's levels against the substrate's, from where a common vacuum level puts them.", "standard_errors": "Rough allowances for tied endings, a field in a slab, charge in r²SCAN's bands or a semimetal's gap on the k-mesh. They aren't statistical, and leave out the method's own error."}, "search": ["the learned potential PET-MAD, with D3's dispersion, relaxed 32 placings, and has a work of separation of 2.63 J/m² for this one", "RuSi ends, before relaxing and in one cell of its face, in Si, RuSi at 0.6 Å, Ru₂ at 1.4 Å, RuSi at 2.2 Å", "Mg₂Ge ends, before relaxing and in one cell of its face, in Mg₂Ge, Mg₂Ge at 2.2 Å"], "other_endings": [], "bonding": "shortest distance across 2.51 Å (Ge–Si, the film's atom first); contacts within 1.17 times their covalent radii and 0.7 Å of both atoms' shortest: Ge–Si 3.2 per nm² at 2.51 Å, Mg–Ru 12.8 per nm² at 2.57–3.01 Å, Mg–Si 6.4 per nm² at 2.75–2.88 Å, Ge–Ru 6.4 per nm² at 2.78–2.82 Å", "structure": {"cell_A": [[4.701, 0.0, 0.0], [0.0, 6.648, 0.0], [0.0, 0.0, 57.6]], "symbols": "Si Ru Si Ru Ru Ru Si Si Si Ru Si Ru Ru Ru Si Si Si Ru Si Ru Ru Ru Si Si Si Ru Si Ru Ru Ru Si Si Si Ru Si Ru Ru Ru Si Si Si Ru Si Ru Ru Ru Si Si Si Ru Si Ru Ru Ru Si Si Mg Mg Ge Mg Mg Ge Mg Mg Ge Mg Mg Ge Mg Mg Ge Mg Mg Ge Mg Mg Ge Mg Mg Ge Mg Mg Ge Mg Mg Ge", "substrate_atoms": 56, "positions_from_the_learned_potential_A": [[2.84, 3.23, 7.04], [0.52, 2.63, 7.56], [1.89, 0.64, 7.71], [4.22, 0.1, 8.31], [1.9, 5.0, 8.43], [2.92, 2.42, 9.25], [4.32, 4.45, 8.97], [0.44, 1.73, 9.78], [2.79, 6.61, 10.22], [0.54, 5.86, 10.82], [1.96, 3.95, 10.82], [4.15, 3.34, 11.63], [1.8, 1.66, 11.71], [2.92, 5.78, 12.48], [4.29, 1.08, 12.48], [0.41, 4.99, 13.06], [2.76, 3.32, 13.56], [0.56, 2.53, 14.14], [1.94, 0.58, 14.14], [4.14, 0.0, 14.94], [1.79, 4.99, 15.0], [2.92, 2.46, 15.8], [4.29, 4.4, 15.8], [0.41, 1.66, 16.39], [2.76, 0.0, 16.88], [0.56, 5.85, 17.47], [1.94, 3.91, 17.47], [4.14, 3.32, 18.26], [1.79, 1.66, 18.33], [2.92, 5.78, 19.13], [4.29, 1.08, 19.13], [0.41, 4.99, 19.71], [2.76, 3.32, 20.21], [0.56, 2.53, 20.79], [1.94, 0.58, 20.79], [4.14, 0.0, 21.59], [1.79, 4.99, 21.65], [2.92, 2.46, 22.45], [4.29, 4.4, 22.45], [0.41, 1.66, 23.04], [2.76, 0.0, 23.53], [0.56, 5.85, 24.11], [1.94, 3.91, 24.11], [4.15, 3.33, 24.87], [1.8, 1.65, 24.96], [2.9, 5.77, 25.81], [4.28, 1.05, 25.73], [0.44, 5.03, 26.37], [2.72, 3.31, 26.75], [0.54, 2.51, 27.33], [1.94, 0.49, 27.56], [4.21, 6.59, 28.32], [1.8, 4.89, 28.38], [2.86, 2.34, 28.94], [4.2, 4.27, 28.81], [0.48, 1.78, 29.55], [0.38, 0.76, 50.46], [0.38, 3.69, 50.46], [2.73, 2.23, 50.56], [2.73, 3.88, 48.4], [2.73, 0.57, 48.39], [0.38, 5.55, 48.45], [0.38, 0.57, 46.19], [0.37, 3.88, 46.19], [2.73, 2.22, 46.19], [2.73, 3.9, 43.99], [2.73, 0.55, 43.99], [0.38, 5.55, 43.99], [0.38, 0.57, 41.8], [0.37, 3.88, 41.8], [2.73, 2.22, 41.8], [2.73, 3.9, 39.61], [2.73, 0.55, 39.6], [0.38, 5.55, 39.6], [0.38, 0.57, 37.41], [0.37, 3.88, 37.41], [2.73, 2.22, 37.41], [2.72, 3.89, 35.23], [2.73, 0.54, 35.24], [0.38, 5.56, 35.19], [0.41, 0.61, 32.99], [0.33, 3.83, 33.06], [2.74, 2.19, 33.11], [2.62, 3.82, 31.0], [2.77, 0.44, 30.74], [0.46, 5.6, 30.72]], "relaxed_positions_A": [[2.84, 3.23, 7.04], [0.52, 2.63, 7.56], [1.89, 0.64, 7.71], [4.22, 0.1, 8.31], [1.9, 5.0, 8.43], [2.92, 2.42, 9.25], [4.32, 4.45, 8.97], [0.44, 1.73, 9.78], [2.79, 6.61, 10.22], [0.54, 5.86, 10.82], [1.96, 3.95, 10.82], [4.15, 3.34, 11.63], [1.8, 1.66, 11.71], [2.92, 5.78, 12.48], [4.29, 1.08, 12.48], [0.41, 4.99, 13.06], [2.76, 3.32, 13.56], [0.56, 2.53, 14.14], [1.94, 0.58, 14.14], [4.14, 0.0, 14.94], [1.79, 4.99, 15.0], [2.92, 2.46, 15.8], [4.29, 4.4, 15.8], [0.41, 1.66, 16.39], [2.76, 0.0, 16.88], [0.56, 5.85, 17.47], [1.94, 3.91, 17.47], [4.14, 3.32, 18.26], [1.79, 1.66, 18.33], [2.92, 5.78, 19.13], [4.29, 1.08, 19.13], [0.41, 4.99, 19.71], [2.76, 3.32, 20.21], [0.56, 2.53, 20.79], [1.94, 0.58, 20.79], [4.14, 0.0, 21.59], [1.79, 4.99, 21.65], [2.92, 2.46, 22.45], [4.29, 4.4, 22.45], [0.41, 1.66, 23.04], [2.76, 0.0, 23.53], [0.56, 5.85, 24.11], [1.94, 3.91, 24.11], [4.14, 3.33, 24.88], [1.79, 1.65, 24.95], [2.9, 5.78, 25.81], [4.29, 1.05, 25.74], [0.43, 5.0, 26.37], [2.73, 3.32, 26.77], [0.56, 2.51, 27.33], [1.95, 0.51, 27.57], [4.2, 6.62, 28.3], [1.78, 4.92, 28.35], [2.88, 2.38, 28.96], [4.2, 4.3, 28.84], [0.49, 1.82, 29.57], [0.37, 0.79, 50.61], [0.37, 3.72, 50.6], [2.72, 2.26, 50.7], [2.72, 3.92, 48.54], [2.72, 0.6, 48.54], [0.37, 5.58, 48.59], [0.37, 0.61, 46.33], [0.37, 3.91, 46.33], [2.72, 2.26, 46.33], [2.72, 3.93, 44.14], [2.72, 0.59, 44.14], [0.37, 5.58, 44.13], [0.37, 0.61, 41.94], [0.37, 3.91, 41.94], [2.72, 2.26, 41.94], [2.72, 3.93, 39.75], [2.72, 0.59, 39.75], [0.37, 5.58, 39.75], [0.37, 0.61, 37.55], [0.37, 3.91, 37.55], [2.72, 2.26, 37.55], [2.71, 3.92, 35.35], [2.73, 0.59, 35.35], [0.37, 5.59, 35.3], [0.42, 0.63, 33.06], [0.29, 3.88, 33.15], [2.72, 2.23, 33.19], [2.62, 3.85, 31.04], [2.77, 0.51, 30.78], [0.46, 5.65, 30.73]], "largest_force_eV_per_A": 0.042}, "notes_on_the_results": {"warnings": ["Alone, the slab of RuSi has states deep in its gap, as a face that isn't fully reconstructed does. Its bare levels, the dipole and the work may therefore be far from a real surface's, and so may the line-up where the crystals hardly bond.", "In r²SCAN's narrower gaps the two crystals' bands overlap, so charge that passes between them may make the offsets too small."]}, "run_times": ["structure search with the learned potential PET-MAD and D3 (86 atoms): 148 s on 16 vCPUs (AMD EPYC).", "r²SCAN+rVV10 potentials and edges of a bulk crystal in our DFT code, 2 runs (3 to 8 atoms): 4 to 6 s each on 16 vCPUs (AMD EPYC).", "HSE06 band edges of a bulk crystal in our DFT code, 2 runs (3 to 8 atoms): 9 s each on 16 vCPUs (AMD EPYC).", "r²SCAN+rVV10 relaxation of a slab in our DFT code, 3 runs (30 to 86 atoms): 52 to 368 s each on 16 vCPUs (Intel Xeon).", "r²SCAN+rVV10 single point of a slab in our DFT code, 3 runs (30 to 86 atoms): 26 to 108 s each on 16 vCPUs (AMD EPYC, Intel Xeon)."]}